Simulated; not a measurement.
{"formula": "Sr7Pd4O15", "space_group": "Pc", "property": "effective masses", "method": {"name": "r²SCAN without spin–orbit coupling or phonons, as the bare bands' conductivity masses, averaged over each edge's carriers at 300 K", "program": "The DFT code and BoltzTraP2 26.3.1"}, "notes": ["A carrier's mass is the harmonic mean over directions.", "The distance to the next band is the least at one k-point, among the states within 0.1 eV of the edge.", "Values are capped at 50 mₑ. A heavier mass is only rough, and the interpolation's noise can make it far too light.", "Coordinates of k are in the reciprocal axes of the conventional cell.", "The remaining notes are on the crystal's structure and ground state.", "In our tests on compounds of Rh, Ir, Pd, Pt or Au with oxygen or a halogen, the gap in r²SCAN was typically 30 to 50% narrower than HSE06's, which may itself be too wide."], "caution": "Some of these results are doubtful; see the notes after them.", "values": {"electron_mass_mₑ": 6.2, "electron_masses_by_direction_mₑ": {"along c": 3.8, "along b": 4.8, "along a": "over 50"}, "electron_density_of_states_mass_mₑ": 6.0, "effective_density_of_conduction_states_at_300_K_per_cm3": 3.6e+20, "conduction_bottom_at": "Γ", "distance_to_the_next_conduction_band_eV": 0.0, "hole_mass_mₑ": 7.8, "hole_masses_by_direction_mₑ": {"along c": 2.9, "normal to the bc plane": 34, "along b": "over 50"}, "hole_density_of_states_mass_mₑ": 8.1, "effective_density_of_valence_states_at_300_K_per_cm3": 5.7e+20, "valence_top_at": "zone-boundary point k = (0.5, 0.5, 0)", "distance_to_the_next_valence_band_eV": 0.0}, "structure": {"cell": {"a": 6.88, "b": 9.805, "c": 10.871, "beta": 92.24}, "sites": [["Sr", "2a", 0, 0.0562, 0], ["Sr", "2a", 0.0111, 0.4415, 0.9428], ["Sr", "2a", 0.1653, 0.258, 0.2752], ["Sr", "2a", 0.3626, 0.3993, 0.6648], ["Sr", "2a", 0.5031, 0.2394, 0.9641], ["Sr", "2a", 0.6447, 0.1092, 0.2737], ["Sr", "2a", 0.8444, 0.2365, 0.671], ["Pd", "2a", 0.2261, 0.0738, 0.7496], ["Pd", "2a", 0.4204, 0.0945, 0.5415], ["Pd", "2a", 0.5859, 0.4198, 0.3974], ["Pd", "2a", 0.7801, 0.4259, 0.1881], ["O", "2a", 0.0522, 0.4898, 0.1812], ["O", "2a", 0.1435, 0.2269, 0.8523], ["O", "2a", 0.1581, 0.1696, 0.5935], ["O", "2a", 0.2956, 0.0545, 0.3817], ["O", "2a", 0.3294, 0.0798, 0.1281], ["O", "2a", 0.3583, 0.47, 0.9362], ["O", "2a", 0.4268, 0.2735, 0.4606], ["O", "2a", 0.4991, 0.3635, 0.2199], ["O", "2a", 0.5036, 0.1503, 0.7211], ["O", "2a", 0.6733, 0.0205, 0.4973], ["O", "2a", 0.7051, 0.4187, 0.8101], ["O", "2a", 0.716, 0.4375, 0.5596], ["O", "2a", 0.8376, 0.2679, 0.0805], ["O", "2a", 0.8377, 0.3219, 0.3456], ["O", "2a", 0.9617, 0.0038, 0.2546]], "relaxed_in": "r²SCAN", "starting_structure": "a guess, made by putting other elements into another crystal's structure, and relaxing or resizing it with learned potentials"}, "ground_state": {"method": "r²SCAN", "program": "dft", "energy_above_hull_meV_per_atom": 0, "magnetic_order": "none"}, "notes_on_the_results": {"notes": ["Electrons, whose edge lies at Γ: 3.77 mₑ along c, 4.83 along b and 100 along a, with a harmonic mean of 6.22. Their density-of-states mass, with all bands and valleys, is 5.95 mₑ. At the edge's own wavevector, the next band lies 0.17 eV higher. Among the states within 0.1 eV of the edge, that vertical distance falls to zero.", "Holes, whose edge lies at the zone-boundary point k = (0.5, 0.5, 0): 2.89 mₑ along c, 33.5 normal to the bc plane and 110 along b, with a harmonic mean of 7.79. Their density-of-states mass, with all bands and valleys, is 8.05 mₑ. At the edge's own wavevector, the next band lies 0.13 eV lower. Among the states within 0.1 eV of the edge, that vertical distance falls to zero.", "The gap of these bands, 1.44 eV, is well under HSE06's with spin–orbit coupling, 2.64, so their edges may be other states than the real ones, or have other shapes."], "on_the_method": {"known_error": "We have no test on bands as narrow as its electrons' and holes', whose masses depend strongly on the functional, and whose real carriers often hop as small polarons."}}, "run_times": {"this_property": ["r²SCAN single point with band energies, 5 runs (52 atoms, 16 k-points): from 27 s (bands at 26 k-points) to 11 min (bands at 320 k-points) on 16 vCPUs, summing to 25 min.", "BoltzTraP2, band interpolation and Boltzmann transport (52 atoms, 18 bands, 383 irreducible k-points): 5 s on 4 vCPUs (Intel Xeon).", "Together these used 6.5 vCPU-hours."]}}